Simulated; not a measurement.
{"series": "Ordered monolayers: R = dodecyl; bare Au(111); 5.49 molecules per nm²", "what_changes": "the head", "about": "These values are gathered from the members' own records, and the series may have further members that aren't given here. A pair of members is compared in the methods that have both. The methods disagree on it if two put it in opposite orders, each by more than any stated margin, and it's otherwise too close to tell if one is within that margin. Signs are counted likewise. A percentage is null where the mean size is within the margin. Agreement between methods doesn't show that they're right.", "quantities": [{"quantity": "the energy of the equation, per molecule, in eV", "methods_and_checks": ["Plane-wave PAW DFT in VASP 6.6.1, at 0 K with no vibrations. rev-vdW-DF2 relaxed the structures, and r²SCAN+rVV10, optB88-vdW and BEEF-vdW are single points on those. These calculations missed our marks against measured monolayers, as their changes of work function are off by 69 to 87%, mostly too negative, and their energies are unchecked. A second, harder search of 55 random layers found a packing over 0.1 eV lower for 3 of them, by up to 0.3 eV (16%). It moved their changes of work function, which depend strongly on the packing, by about 0.14 eV (12%) on average, and by up to 1.6 eV."], "members": [{"member": "R–COOH → RCOO* + ½ H₂", "rev-vdW-DF2": -0.73, "r²SCAN+rVV10": -0.87, "optB88-vdW": -1.24, "BEEF-vdW": 0.06}, {"member": "R–C≡CH → RCC* + ½ H₂", "rev-vdW-DF2": -0.76, "r²SCAN+rVV10": -0.85, "optB88-vdW": -1.1, "BEEF-vdW": -0.07}, {"member": "R–NH₂ → RNH₂*", "note": "Not every molecule has a bond to the face, going by distances.", "rev-vdW-DF2": -1.56, "r²SCAN+rVV10": -1.65, "optB88-vdW": -2.01, "BEEF-vdW": -1.03}, {"member": "R–OH → RO* + ½ H₂", "rev-vdW-DF2": -0.11, "r²SCAN+rVV10": -0.16, "optB88-vdW": -0.54, "BEEF-vdW": 0.51}, {"member": "R–SH → RS* + ½ H₂", "rev-vdW-DF2": -1.37, "r²SCAN+rVV10": -1.45, "optB88-vdW": -1.74, "BEEF-vdW": -0.59}], "agreement": {"margin": 0.1, "all methods": {"on_each_member's_sign": {"agree": 2, "disagree": 1, "too_close_to_tell": 2}, "on_each_pair's_order": {"agree": 9, "disagree": 1}}, "r²SCAN+rVV10 against rev-vdW-DF2": {"on_each_member's_sign": {"agree": 5, "disagree": 0}, "on_each_pair's_order": {"agree": 9, "disagree": 0, "too_close_to_tell": 1}, "mean_difference": -0.09, "mean_absolute_difference_as_percent_of_the_mean_size": 9.9, "mean_absolute_difference_in_changes_between_members_as_percent_of_their_mean_size": 5.4}, "optB88-vdW against rev-vdW-DF2": {"on_each_member's_sign": {"agree": 5, "disagree": 0}, "on_each_pair's_order": {"agree": 9, "disagree": 0, "too_close_to_tell": 1}, "mean_difference": -0.42, "mean_absolute_difference_as_percent_of_the_mean_size": 46.4, "mean_absolute_difference_in_changes_between_members_as_percent_of_their_mean_size": 11.9}, "BEEF-vdW against rev-vdW-DF2": {"on_each_member's_sign": {"agree": 2, "disagree": 1, "too_close_to_tell": 2}, "on_each_pair's_order": {"agree": 9, "disagree": 0, "too_close_to_tell": 1}, "mean_difference": 0.682, "mean_absolute_difference_as_percent_of_the_mean_size": 75.3, "mean_absolute_difference_in_changes_between_members_as_percent_of_their_mean_size": 19.2}}}, {"quantity": "the change of work function, in eV", "methods_and_checks": ["Plane-wave PAW DFT in VASP 6.6.1, at 0 K with no vibrations. rev-vdW-DF2 relaxed the structures, and r²SCAN+rVV10, optB88-vdW and BEEF-vdW are single points on those. These calculations missed our marks against measured monolayers, as their changes of work function are off by 69 to 87%, mostly too negative, and their energies are unchecked. A second, harder search of 55 random layers found a packing over 0.1 eV lower for 3 of them, by up to 0.3 eV (16%). It moved their changes of work function, which depend strongly on the packing, by about 0.14 eV (12%) on average, and by up to 1.6 eV."], "members": [{"member": "R–COOH → RCOO* + ½ H₂", "rev-vdW-DF2": -1.03, "r²SCAN+rVV10": -0.87, "optB88-vdW": -0.96, "BEEF-vdW": -0.75}, {"member": "R–C≡CH → RCC* + ½ H₂", "rev-vdW-DF2": -2.26, "r²SCAN+rVV10": -2.23, "optB88-vdW": -2.21, "BEEF-vdW": -2.05}, {"member": "R–NH₂ → RNH₂*", "note": "Not every molecule has a bond to the face, going by distances.", "rev-vdW-DF2": -2.14, "r²SCAN+rVV10": -2.11, "optB88-vdW": -2.12, "BEEF-vdW": -2.03}, {"member": "R–OH → RO* + ½ H₂", "rev-vdW-DF2": -0.76, "r²SCAN+rVV10": -0.59, "optB88-vdW": -0.7, "BEEF-vdW": -0.5}, {"member": "R–SH → RS* + ½ H₂", "rev-vdW-DF2": -1.64, "r²SCAN+rVV10": -1.54, "optB88-vdW": -1.59, "BEEF-vdW": -1.4}], "agreement": {"margin": 0.3, "all methods": {"on_each_member's_sign": {"agree": 5, "disagree": 0}, "on_each_pair's_order": {"agree": 8, "disagree": 0, "too_close_to_tell": 2}}, "r²SCAN+rVV10 against rev-vdW-DF2": {"on_each_member's_sign": {"agree": 5, "disagree": 0}, "on_each_pair's_order": {"agree": 8, "disagree": 0, "too_close_to_tell": 2}, "mean_difference": 0.098, "mean_absolute_difference_as_percent_of_the_mean_size": 6.3, "mean_absolute_difference_in_changes_between_members_as_percent_of_their_mean_size": 10.0}, "optB88-vdW against rev-vdW-DF2": {"on_each_member's_sign": {"agree": 5, "disagree": 0}, "on_each_pair's_order": {"agree": 8, "disagree": 0, "too_close_to_tell": 2}, "mean_difference": 0.05, "mean_absolute_difference_as_percent_of_the_mean_size": 3.2, "mean_absolute_difference_in_changes_between_members_as_percent_of_their_mean_size": 2.7}, "BEEF-vdW against rev-vdW-DF2": {"on_each_member's_sign": {"agree": 5, "disagree": 0}, "on_each_pair's_order": {"agree": 8, "disagree": 0, "too_close_to_tell": 2}, "mean_difference": 0.22, "mean_absolute_difference_as_percent_of_the_mean_size": 14.0, "mean_absolute_difference_in_changes_between_members_as_percent_of_their_mean_size": 9.5}}}]}